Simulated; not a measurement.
{"material": "Fm-3m TaC(100) on Pmc2₁ AlGaN₂(010) [wurtzite (10-10)]", "family": "metals on semiconductors and insulators", "design": {"substrate": "AlGaN2", "film": "TaC", "fit": 1}, "method": "One abrupt interface between two stoichiometric slabs in vacuum, at 0 K, with the film strained to the substrate. Indices are on the axes of each space group's standard setting. Each crystal was relaxed beforehand in r²SCAN+rVV10 in VASP. The learned potential PET-MAD ranked its faces and endings, and with D3 chose the arrangement, and but for magnetic metals and some other magnets set the film's thinning and inner displacements and each slab's far face, which DFT holds as they are. r²SCAN+rVV10 in our DFT code (PAW, 480 eV, dipole correction) relaxed up to 6 Å on each side of the interface, and the same atoms of each slab alone, for up to three pairs of endings. The values are those of the pair with the highest work of separation less the cost of its two cuts, which is the potential's less what the bare slabs gain in DFT. Band edges are those of the unstrained bulk crystals in HSE06, plus any spin–orbit shift from r²SCAN in VASP, lined up by the atoms' potentials in each slab's middle, and followed to the interface along any field there.", "check_against_measurements": {"summary": "The barriers were compared with published measurements on 249 pairs, whatever face was measured and with a pair's two barriers related by its measured gap, and were 0.45 eV off for electrons and 0.53 for holes (root mean square), with the largest misses on wide gaps. Their differences between two substrates under one metal beat predicting none, though for electrons only narrowly without the gaps of over 5 eV, but those between two metals on one substrate didn't: they were 0.44 eV off against 0.38, though 70% of those measured at 0.2 eV or more had the right sign. The works were compared with those of 62 pairs, mostly from liquid drops on ceramics or glass and then raised by 28% (the median by which the solid metals' calculated surface energies exceed their liquids' measured surface tensions), and were 0.76 J/m² too high on average, most of all on nitrides, SiC and diamond, and their differences were worse than predicting none (1.04 against 0.54 J/m²). The dipole is unchecked. Where two metals' barriers were calculated to differ by 0.65 eV or more, the measured difference was typically a third of that, so a ranking of metals is the calculation's, and may not hold in real contacts. The 25 electron barriers that were calculated at 0.6 eV or less, with 1.5 eV or more for holes, were 0.5 eV too low on average. About a fifth of the library was added after this comparison: most of its magnets, ordered alloys and semimetals, every crystal of over 24 atoms, and those with Pr, Nd or a noble gas. Eleven electron barriers with those metals, seven of them Cr's, were then 0.77 eV off, or 0.43 without Cr on BN, which was 2.2 eV too low. Three more were stopped unfinished.", "properties": {"electron barrier": {"bar": "missed, with an error in a change of substrate of 0.63 eV, against a bar of 0.40 and 1.31 for predicting no change", "least_change_taken_as_resolved": "0.65 eV"}, "hole barrier": {"bar": "missed, with an error in a change of substrate of 0.80 eV, against a bar of 0.40 and 1.71 for predicting no change", "least_change_taken_as_resolved": "0.8 eV"}}, "failed": {"a barrier's change between two metals on one substrate": "an error of 0.44 eV, against a bar of 0.40 and 0.38 for predicting no change", "work of separation": "an error in a change of 1.04 J/m², against a bar of 0.45 and 0.54 for predicting no change"}}, "warnings": ["Under this face, AlGaN₂'s ordered cell has planes with unlike shares of Ga and Al, where a random alloy's are alike. So its bare levels and the values belong to this ordering and ending, and needn't be the alloy's.", "AlGaN₂ is a small ordered cell, which stands for a crystal whose mixed atoms are usually disordered. Its gap and band edges may differ from a random one's by a few tenths of an eV.", "Nothing tests how far the two crystals would react in time, or whether this interface could be grown. Other faces, endings or oxygen contents can give very different values."], "caution": "Some of these results are doubtful; see the notes after them.", "substrate": {"formula": "AlGaN2", "space_group": "Pmc2_1", "lattice_lengths_A": [3.141, 5.435, 5.088], "face": "(010)", "cells_in_the_ending": 1, "outer_planes_before_relaxing": "GaN, AlN at 0.9 Å, AlN at 2.7 Å", "on_the_relaxed_bare_face": "each element's outermost atom lies at a depth of 0.0 Å for N, 0.2 Å for Ga and 0.8 Å for Al", "hse06_gap_eV": 4.39, "r2scan_rvv10_gap_without_spin_orbit_coupling_eV": 3.55, "spin_orbit_coupling_included": true, "bare_ionisation_energy_eV": 6.84, "bare_electron_affinity_eV": 2.45}, "film": {"formula": "TaC", "space_group": "Fm-3m", "lattice_lengths_A": [4.455, 4.455, 4.455], "face": "(100)", "cells_in_the_ending": 1, "outer_planes_before_relaxing": "TaC, TaC at 2.2 Å", "on_the_relaxed_bare_face": "each element's outermost atom lies at a depth of 0.0 Å for C and 0.2 Å for Ta", "note": "The lattice lengths are the unstrained crystal's, and the bare levels the strained film's.", "bare_work_function_eV": 3.64}, "fit": "5 cells of TaC(100) on 3 of AlGaN₂(010), with [011] along [100], in 47.9 Å² and 156 atoms; the film is strained by −0.3% and −3.1% in the plane and +0.6% along its normal", "values": {"electron_barrier_eV": 2.0, "hole_barrier_eV": 2.39, "work_of_separation_J_per_m2": 1.73, "shortest_distance_across_A": 2.15, "interface_dipole_eV": -0.82}, "standard_errors": {}, "definitions": {"electron_barrier_eV": "The substrate's conduction edge less the Fermi level.", "hole_barrier_eV": "The Fermi level less the substrate's valence edge.", "work_of_separation_J_per_m2": "The energy to part the interface into two relaxed slabs, with the film still strained.", "shortest_distance_across_A": "The shortest distance between an atom of the substrate and one of the film.", "interface_dipole_eV": "How far joining raises the film's levels against the substrate's, from where a common vacuum level puts them."}, "search": ["the learned potential PET-MAD, with D3's dispersion, relaxed 32 placings, and has a work of separation of 1.86 J/m² for this one", "AlGaN₂ ends, before relaxing and in one cell of its face, in GaN, AlN at 0.9 Å, AlN at 2.7 Å", "TaC ends, before relaxing and in one cell of its face, in TaC, TaC at 2.2 Å", "AlGaN₂'s indices are on its ordered cell's axes, and its (010) is the (10-10) face of its parent wurtzite"], "other_endings": [], "bonding": "shortest distance across 2.15 Å (Ta–N, the film's atom first); contacts within 1.17 times their covalent radii and 0.7 Å of both atoms' shortest: Ta–N 6.3 per nm² at 2.15–2.28 Å, Ta–Ga 6.3 per nm² at 2.62–2.79 Å", "structure": {"cell_A": [[3.141, 0.0, 0.0], [0.0, 15.263, 0.0], [0.0, 0.0, 48.0]], "symbols": "Ga N Al N N Al N Ga Ga N Al N N Al N Ga Ga N Al N N Al N Ga Ga N Al N N Al N Ga Ga N Al N N Al N Ga Ga N Al N N Al N Ga Ga N Al N N Al N Ga Ga N Al N N Al N Ga Ga N Al N N Al N Ga Ga N Al N N Al N Ga Ga N Al N N Al N Ga Ga N Al N N Al N Ga Ta C Ta C Ta C Ta C Ta C Ta C Ta C Ta C Ta C Ta C Ta C Ta C Ta C Ta C Ta C Ta C Ta C Ta C Ta C Ta C Ta C Ta C Ta C Ta C Ta C Ta C Ta C Ta C Ta C Ta C", "substrate_atoms": 96, "positions_from_the_learned_potential_A": [[3.14, 0.17, 7.5], [0.0, 1.96, 7.28], [1.57, 2.53, 8.05], [1.57, 4.42, 8.15], [1.57, 1.89, 9.89], [1.57, 0.01, 9.97], [3.14, 4.5, 10.8], [3.14, 2.53, 10.82], [0.0, 0.0, 12.65], [0.0, 1.96, 12.68], [1.57, 2.54, 13.56], [1.57, 4.43, 13.59], [1.57, 1.89, 15.32], [1.57, 0.0, 15.36], [0.0, 4.51, 16.23], [0.0, 2.55, 16.26], [0.0, 0.0, 18.09], [0.0, 1.96, 18.12], [1.57, 2.54, 18.99], [1.57, 4.43, 19.03], [1.57, 1.89, 20.76], [1.57, 0.0, 20.79], [0.0, 4.51, 21.67], [0.0, 2.55, 21.69], [3.14, 0.0, 23.5], [0.0, 1.96, 23.52], [1.57, 2.58, 24.32], [1.57, 4.45, 24.49], [1.58, 1.86, 26.02], [1.57, 0.02, 26.16], [3.14, 4.28, 27.18], [0.01, 2.4, 26.91], [3.14, 5.26, 7.5], [0.0, 7.05, 7.28], [1.57, 7.62, 8.05], [1.57, 9.51, 8.15], [1.57, 6.98, 9.89], [1.57, 5.1, 9.97], [3.14, 9.59, 10.8], [3.14, 7.62, 10.82], [0.0, 5.09, 12.65], [0.0, 7.05, 12.68], [1.57, 7.63, 13.56], [1.57, 9.52, 13.59], [1.57, 6.98, 15.32], [1.57, 5.09, 15.36], [0.0, 9.6, 16.23], [0.0, 7.63, 16.26], [0.0, 5.09, 18.09], [0.0, 7.05, 18.12], [1.57, 7.63, 18.99], [1.57, 9.52, 19.03], [1.57, 6.98, 20.76], [1.57, 5.09, 20.79], [0.0, 9.6, 21.67], [0.0, 7.63, 21.69], [3.14, 5.1, 23.54], [0.0, 7.06, 23.58], [1.57, 7.62, 24.44], [1.57, 9.52, 24.53], [1.57, 6.9, 26.24], [1.57, 4.96, 26.35], [3.14, 9.6, 27.15], [0.0, 7.66, 27.08], [3.14, 10.35, 7.5], [0.0, 12.14, 7.28], [1.57, 12.71, 8.05], [1.57, 14.6, 8.15], [1.57, 12.07, 9.89], [1.57, 10.19, 9.97], [3.14, 14.67, 10.8], [3.14, 12.71, 10.82], [0.0, 10.18, 12.65], [0.0, 12.14, 12.68], [1.57, 12.72, 13.56], [1.57, 14.61, 13.59], [1.57, 12.06, 15.32], [1.57, 10.18, 15.36], [0.0, 14.68, 16.23], [0.0, 12.72, 16.26], [0.0, 10.18, 18.09], [0.0, 12.14, 18.12], [1.57, 12.72, 18.99], [1.57, 14.61, 19.03], [1.57, 12.06, 20.76], [1.57, 10.18, 20.79], [0.0, 14.68, 21.67], [0.0, 12.72, 21.69], [3.14, 10.15, 23.54], [0.0, 12.11, 23.55], [1.57, 12.72, 24.37], [1.57, 14.59, 24.43], [1.57, 12.14, 26.18], [1.57, 10.23, 26.29], [3.14, 14.89, 27.11], [3.14, 12.9, 27.04], [1.57, 11.13, 40.48], [3.14, 9.6, 40.72], [3.14, 12.65, 38.33], [1.57, 11.13, 38.41], [1.57, 11.13, 36.15], [3.14, 12.65, 36.15], [3.14, 12.67, 33.92], [1.56, 11.13, 33.96], [1.57, 11.07, 31.76], [3.14, 12.66, 31.75], [3.14, 12.61, 29.72], [1.57, 11.13, 29.41], [1.57, 8.08, 40.48], [3.14, 6.55, 40.72], [3.14, 9.6, 38.33], [1.57, 8.08, 38.41], [1.57, 8.07, 36.15], [3.14, 9.6, 36.15], [3.14, 9.6, 33.89], [1.56, 8.07, 33.94], [1.57, 8.13, 31.72], [3.14, 9.6, 31.63], [3.13, 9.62, 29.3], [1.57, 8.06, 29.34], [1.57, 5.03, 40.48], [3.14, 3.5, 40.72], [3.14, 6.55, 38.33], [1.57, 5.02, 38.41], [1.57, 5.02, 36.15], [3.14, 6.55, 36.15], [3.14, 6.54, 33.9], [1.56, 5.01, 33.96], [1.56, 4.96, 31.76], [3.14, 6.55, 31.73], [3.14, 6.57, 29.69], [1.57, 5.09, 29.5], [1.57, 1.97, 40.48], [3.14, 0.45, 40.72], [3.14, 3.5, 38.33], [1.57, 1.97, 38.41], [1.57, 1.97, 36.15], [3.14, 3.49, 36.15], [3.14, 3.48, 33.86], [1.56, 1.97, 33.86], [1.56, 1.96, 31.54], [3.14, 3.49, 31.59], [3.14, 3.59, 29.37], [1.57, 1.98, 29.11], [1.57, 14.18, 40.48], [3.14, 12.66, 40.72], [3.14, 0.44, 38.33], [1.57, 14.18, 38.41], [1.57, 14.18, 36.15], [3.14, 0.44, 36.15], [3.14, 0.46, 33.85], [1.56, 14.2, 33.95], [1.57, 14.24, 31.73], [3.14, 0.45, 31.55], [3.14, 0.35, 29.25], [1.57, 14.11, 29.45]], "relaxed_positions_A": [[3.14, 0.17, 7.5], [0.0, 1.96, 7.28], [1.57, 2.53, 8.05], [1.57, 4.42, 8.15], [1.57, 1.89, 9.89], [1.57, 0.01, 9.97], [3.14, 4.5, 10.8], [3.14, 2.53, 10.82], [0.0, 0.0, 12.65], [0.0, 1.96, 12.68], [1.57, 2.54, 13.56], [1.57, 4.43, 13.59], [1.57, 1.89, 15.32], [1.57, 0.0, 15.36], [0.0, 4.51, 16.23], [0.0, 2.55, 16.26], [0.0, 0.0, 18.09], [0.0, 1.96, 18.12], [1.57, 2.54, 18.99], [1.57, 4.43, 19.03], [1.57, 1.89, 20.76], [1.57, 0.0, 20.79], [0.0, 4.51, 21.67], [0.0, 2.55, 21.69], [3.14, -0.0, 23.52], [0.0, 1.96, 23.51], [1.57, 2.57, 24.33], [1.57, 4.45, 24.5], [1.57, 1.85, 26.02], [1.57, 0.0, 26.21], [3.14, 4.26, 27.2], [0.0, 2.39, 26.89], [3.14, 5.26, 7.5], [0.0, 7.05, 7.28], [1.57, 7.62, 8.05], [1.57, 9.51, 8.15], [1.57, 6.98, 9.89], [1.57, 5.1, 9.97], [3.14, 9.59, 10.8], [3.14, 7.62, 10.82], [0.0, 5.09, 12.65], [0.0, 7.05, 12.68], [1.57, 7.63, 13.56], [1.57, 9.52, 13.59], [1.57, 6.98, 15.32], [1.57, 5.09, 15.36], [0.0, 9.6, 16.23], [0.0, 7.63, 16.26], [0.0, 5.09, 18.09], [0.0, 7.05, 18.12], [1.57, 7.63, 18.99], [1.57, 9.52, 19.03], [1.57, 6.98, 20.76], [1.57, 5.09, 20.79], [0.0, 9.6, 21.67], [0.0, 7.63, 21.69], [3.14, 5.1, 23.55], [0.0, 7.06, 23.56], [1.57, 7.62, 24.45], [1.57, 9.52, 24.53], [1.57, 6.89, 26.21], [1.57, 4.97, 26.37], [3.14, 9.59, 27.2], [0.0, 7.61, 27.11], [3.14, 10.35, 7.5], [0.0, 12.14, 7.28], [1.57, 12.71, 8.05], [1.57, 14.6, 8.15], [1.57, 12.07, 9.89], [1.57, 10.19, 9.97], [3.14, 14.67, 10.8], [3.14, 12.71, 10.82], [0.0, 10.18, 12.65], [0.0, 12.14, 12.68], [1.57, 12.72, 13.56], [1.57, 14.61, 13.59], [1.57, 12.06, 15.32], [1.57, 10.18, 15.36], [0.0, 14.68, 16.23], [0.0, 12.72, 16.26], [0.0, 10.18, 18.09], [0.0, 12.14, 18.12], [1.57, 12.72, 18.99], [1.57, 14.61, 19.03], [1.57, 12.06, 20.76], [1.57, 10.18, 20.79], [0.0, 14.68, 21.67], [0.0, 12.72, 21.69], [3.14, 10.16, 23.55], [0.0, 12.12, 23.53], [1.57, 12.7, 24.38], [1.57, 14.59, 24.45], [1.57, 12.11, 26.15], [1.57, 10.22, 26.32], [3.14, 14.92, 27.17], [3.14, 12.82, 27.09], [1.58, 11.19, 40.56], [3.15, 9.67, 40.8], [3.14, 12.72, 38.41], [1.57, 11.19, 38.49], [1.57, 11.19, 36.23], [3.14, 12.71, 36.23], [3.14, 12.73, 33.98], [1.57, 11.19, 34.04], [1.57, 11.15, 31.81], [3.14, 12.71, 31.79], [3.14, 12.67, 29.71], [1.57, 11.16, 29.52], [1.58, 8.14, 40.56], [3.15, 6.61, 40.8], [3.14, 9.66, 38.41], [1.57, 8.14, 38.49], [1.57, 8.13, 36.23], [3.14, 9.66, 36.23], [3.14, 9.66, 33.99], [1.57, 8.13, 34.02], [1.57, 8.17, 31.79], [3.14, 9.65, 31.74], [3.14, 9.65, 29.35], [1.57, 8.14, 29.53], [1.58, 5.09, 40.56], [3.15, 3.56, 40.8], [3.14, 6.61, 38.41], [1.57, 5.08, 38.49], [1.57, 5.08, 36.23], [3.14, 6.61, 36.23], [3.14, 6.59, 33.97], [1.57, 5.07, 34.02], [1.57, 5.04, 31.8], [3.14, 6.61, 31.76], [3.14, 6.62, 29.69], [1.57, 5.13, 29.53], [1.58, 2.04, 40.56], [3.15, 0.51, 40.8], [3.14, 3.56, 38.41], [1.57, 2.03, 38.49], [1.57, 2.03, 36.23], [3.14, 3.56, 36.23], [3.14, 3.56, 33.91], [1.57, 2.03, 33.96], [1.57, 2.02, 31.64], [3.14, 3.53, 31.65], [3.14, 3.63, 29.39], [1.57, 2.01, 29.31], [1.58, 14.25, 40.56], [3.15, 12.72, 40.8], [3.14, 0.5, 38.41], [1.57, 14.24, 38.49], [1.57, 14.24, 36.23], [3.14, 0.5, 36.23], [3.14, 0.5, 33.94], [1.57, 14.25, 34.02], [1.57, 14.27, 31.79], [3.14, 0.51, 31.64], [3.14, 0.42, 29.25], [1.57, 14.19, 29.54]], "largest_force_eV_per_A": 0.074}, "notes_on_the_results": {"known_limit": "Against measurements of liquid metals on crystals with a gap, this method's works of separation did worse than predicting no change. They are those of ideal, clean faces, and can be many times the measured ones, above all on diamond, SiC and nitrides. "}, "run_times": ["structure search with the learned potential PET-MAD and D3 (156 atoms): 279 s on 16 vCPUs (AMD EPYC).", "r²SCAN+rVV10 potentials and edges of a bulk crystal in our DFT code (8 atoms): 5 s on 16 vCPUs (AMD EPYC).", "HSE06 band edges of a bulk crystal in our DFT code (8 atoms): 7 s on 16 vCPUs (AMD EPYC).", "r²SCAN+rVV10 relaxation of a slab in our DFT code, 3 runs (60 to 156 atoms): 59 to 848 s each on 16 vCPUs (AMD EPYC, Intel Xeon).", "r²SCAN+rVV10 single point of a slab in our DFT code, 3 runs (60 to 156 atoms): 51 to 192 s each on 16 vCPUs (AMD EPYC, Intel Xeon)."]}